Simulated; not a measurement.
{"formula": "Fr2Se3", "space_group": "Cmc2_1", "property": "Bader charges", "method": {"name": "r²SCAN+rVV10, with Bader's analysis of the density", "program": "our DFT code", "known_error": "In our tests on over 100 crystals, our DFT code's and VASP's mean charges of an element differed by 0.01 e in the median, and by about 0.3 e at most, in perchlorates, where our DFT code's match a calculation with all the electrons."}, "notes": ["Sites are numbered by element in the order of the structure's list, and are given only where an element's atoms differ by 0.05 e or more.", "A Bader charge is not an oxidation state: in a salt it's usually smaller, and in an alloy it also counts how the atoms share the space.", "Our own script averages the atoms' charges, and gives any maximum of the density on a bond between two like atoms of a non-metal or metalloid to those atoms.", "The values leave out spin–orbit coupling.", "The remaining notes are on the crystal's structure and ground state.", "Nearly all the compounds of Fr from which the hull is built are copies of like elements' compounds, so a missing competing phase is likelier than usual."], "caution": "The crystal's structure or ground state is in some doubt; see the notes after the results.", "structure": {"cell": {"a": 7.956, "b": 11.796, "c": 8.26}, "sites": [["Fr", "4a", 0, 0.0736, 0], ["Fr", "4a", 0, 0.4065, 0.2199], ["Se", "4a", 0, 0.2866, 0.6788], ["Se", "8b", 0.2363, 0.3302, 0.8447]], "relaxed_in": "r²SCAN+rVV10", "starting_structure": "a guess, made by putting other elements into another crystal's structure, with its cell estimated from like compounds, by learned potentials and a fit to DFT's volumes"}, "values": {"mean_charges_e": {"Fr": 0.78, "Se": -0.52}, "charges_of_unlike_sites_e": {"Se1": -0.18, "Se2": -0.69}, "mean_basin_volumes_Å3": {"Fr": 43.3, "Se": 35.7}}, "ground_state": {"method": "r²SCAN+rVV10", "program": "our DFT code", "energy_above_hull_meV_per_atom": 0, "magnetic_order": "none"}, "notes_on_the_results": {"notes": ["The remaining notes are on the crystal's structure and ground state.", "At its size, the gap in r²SCAN+rVV10 is typically 20 to 40% too narrow, by our tests, and can be under half the real one."]}, "run_times": {"this_property": ["Our DFT code, r²SCAN+rVV10 single point with Bader charges (10 atoms, 128 k-points): 92 s on 4 vCPUs (Intel Xeon)."]}}